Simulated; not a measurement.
{"series": "Ta clusters on Si(100)-(2×1), with one H on each dimer atom", "what_changes": "the number of atoms", "about": "These values are gathered from the members' own records, and the series may have further members that aren't given here. A pair of members is compared in the methods that have both. The methods disagree on it if two put it in opposite orders, each by more than any stated margin, and it's otherwise too close to tell if one is within that margin. Signs are counted likewise. A percentage is null where the mean size is within the margin. Agreement between methods doesn't show that they're right.", "quantities": [{"quantity": "energy per atom over the bulk metal, in eV", "methods_and_checks": ["Slab DFT in our DFT code, on the lowest flat and heaped clusters that a search with learned potentials and DFT found. Each semilocal method relaxed those, and any hybrid's or VASP's values are single points. A positive binding is a gain. One that breaks or much stretches a bond of the slab counts as reacted, and is used only where no other was found, or where most clusters react. A cluster is heaped if an atom sits on top of others, or stands over 1.2 Å above one and clearly further from the slab, so an upright one counts. Any other is called flat, and can be tilted, puckered or even three-dimensional. Either may be a saddle. This method missed our own marks against measurements. In r²SCAN+rVV10, dimers' binding on metals had a median error of 47% (0.09 eV; always guessing the measured median gives 34%), too strong in 6 of 14, with the right sign in 10 of 11 changes over 0.1 eV. Lone atoms' binding, nearly all on metals, had a median error of 26% (0.53 eV; always guessing the measured median gives 15%), too strong in 21 of 26, with the right sign in 48 of 62 changes over 0.1 eV. Whether the flat cluster of six is the lower gave the observed wetting in 50 of 59 pairs, and wrongly said 'wets' in 9 and 'does not wet' in 0, while guessing that metals alone are wetted gets 50. No nitride, silica or passivated face was among these. The search can miss a form's lowest cluster, and the slab, its mesh or a sheet's cell can be too small. A search of twice the effort from another seed, on 25 random pairs whose surface mostly stays intact, ended over 0.1 eV lower for 8 of 129 structures and as much higher for 1 (by at most 1.2 eV, or 11% of that one's binding against free atoms). It found 6 forms that the first hadn't, and missed 3. With a denser mesh (and a metal one layer thicker) or a wider sheet, the binding per atom of 12 clusters of four against free atoms moved by at most 0.09 eV (2%). Heaped less flat moved by at most 0.11 eV (10% of its mean size), but for one case whose new search missed the lowest heap, by 2.0 eV."], "members": [{"member": "2 atoms", "note": "The surface reacts, and a lower structure may well have been missed.", "r²SCAN+rVV10": 2.5, "PBEsol": 2.27, "rev-vdW-DF2": 2.36}, {"member": "3 atoms", "note": "The surface reacts, and a lower structure may well have been missed.", "r²SCAN+rVV10": 1.86, "PBEsol": 1.63, "rev-vdW-DF2": 1.82}], "agreement": {"margin": 0.04, "all methods": {"on_each_member's_sign": {"agree": 2, "disagree": 0}, "on_each_pair's_order": {"agree": 1, "disagree": 0}}, "PBEsol against r²SCAN+rVV10": {"on_each_member's_sign": {"agree": 2, "disagree": 0}, "on_each_pair's_order": {"agree": 1, "disagree": 0}, "mean_difference": -0.23, "mean_absolute_difference_as_percent_of_the_mean_size": 10.6, "mean_absolute_difference_in_changes_between_members_as_percent_of_their_mean_size": 0.0}, "rev-vdW-DF2 against r²SCAN+rVV10": {"on_each_member's_sign": {"agree": 2, "disagree": 0}, "on_each_pair's_order": {"agree": 1, "disagree": 0}, "mean_difference": -0.09, "mean_absolute_difference_as_percent_of_the_mean_size": 4.1, "mean_absolute_difference_in_changes_between_members_as_percent_of_their_mean_size": 15.6}}}]}